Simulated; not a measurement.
{"material": "Fm-3m MgSe(100) on R-3m CdCN₂(01-12)", "family": "junctions of semiconductors and insulators", "design": {"substrate": "CdCN2", "film": "MgSe", "fit": 1}, "method": "One abrupt interface between two stoichiometric slabs in vacuum, at 0 K, with the film strained to the substrate. Indices are on the axes of each space group's standard setting. Each crystal was relaxed beforehand in r²SCAN+rVV10 in VASP. The learned potential PET-MAD ranked its faces and endings, and with D3 chose the arrangement, and but for magnetic metals and some other magnets set the film's thinning and inner displacements and each slab's far face, which DFT holds as they are. r²SCAN+rVV10 in our DFT code (PAW, 480 eV, dipole correction) relaxed up to 6 Å on each side of the interface, and the same atoms of each slab alone, for up to three pairs of endings. The values are those of the pair with the highest work of separation less the cost of its two cuts, which is the potential's less what the bare slabs gain in DFT. Band edges are those of the unstrained bulk crystals in HSE06, plus any spin–orbit shift from r²SCAN in VASP, lined up by the atoms' potentials in each slab's middle, and followed to the interface along any field there.", "check_against_measurements": {"summary": "The valence offsets were compared with published measurements on 103 pairs, whatever face was measured, and the conduction offsets on 40, many of them derived from measured gaps. They were 0.91 and 0.93 eV off (root mean square). Half of the valence offsets were within 0.38 eV, but 19 missed by over 1 eV, and the worst by 3.9 eV. Sorted afterwards, those with a face that is said to be made neutral by a partly filled plane, or with a warning of a field, did no better than predicting no change, and those with a gap of over 6 eV were about 1.2 eV off. The work and the dipole are unchecked. About a fifth of the library was added after this comparison: most of its magnets, ordered alloys and semimetals, every crystal of over 24 atoms, and those with Pr, Nd or a noble gas.", "properties": {"valence offset": {"bar": "missed, with a mean error in a change of 0.92 eV, against a bar of 0.35 and 1.76 for predicting no change", "least_change_taken_as_resolved": "0.95 eV"}, "conduction offset": {"bar": "missed, with a mean error in a change of 0.70 eV, against a bar of 0.35 and 1.42 for predicting no change", "least_change_taken_as_resolved": "0.95 eV"}}}, "known_limit": "Our DFT code often warns that a k-mesh, which is shifted off Γ, lacks the crystal's symmetry. For 107 bulk crystals with that warning, the HSE06 gaps were within 0.1 eV of VASP's. Its effect on the slabs is untested.", "warnings": ["Nothing tests how far the two crystals would react in time, or whether this interface could be grown. Other faces, endings or oxygen contents can give very different values."], "substrate": {"formula": "CdCN2", "space_group": "R-3m", "lattice_lengths_A": [3.533, 3.533, 14.586], "face": "(01-12)", "cells_in_the_ending": 1, "outer_planes_before_relaxing": "N, CdC at 0.5 Å, N at 1.0 Å, N at 2.8 Å", "on_the_relaxed_bare_face": "each element's outermost atom lies at a depth of 0.0 Å for N, 0.3 Å for C and 0.4 Å for Cd", "hse06_gap_eV": 3.6, "r2scan_rvv10_gap_without_spin_orbit_coupling_eV": 2.73, "spin_orbit_coupling_included": true, "bare_ionisation_energy_eV": 5.7, "bare_electron_affinity_eV": 2.11}, "film": {"formula": "MgSe", "space_group": "Fm-3m", "lattice_lengths_A": [5.451, 5.451, 5.451], "face": "(100)", "cells_in_the_ending": 1, "outer_planes_before_relaxing": "MgSe, MgSe at 2.7 Å", "on_the_relaxed_bare_face": "each element's outermost atom lies at a depth of 0.0 Å for Se and 0.3 Å for Mg", "note": "The lattice lengths are the unstrained crystal's, and the bare levels the strained film's.", "hse06_gap_eV": 2.54, "r2scan_rvv10_gap_without_spin_orbit_coupling_eV": 2.47, "spin_orbit_coupling_included": true, "bare_ionisation_energy_eV": 5.53, "bare_electron_affinity_eV": 2.99}, "fit": "4 cells of MgSe(100) on 3 of CdCN₂(01-12), with [001] along [01-1-1], in 55.9 Å² and 140 atoms; the film is strained by −2.8% and −3.3% in the plane and +2.0% along its normal", "values": {"valence_offset_eV": 1.19, "conduction_offset_eV": 0.13, "work_of_separation_J_per_m2": 0.58, "shortest_distance_across_A": 2.23, "interface_dipole_eV": 1.02, "alignment": "between types I and II, as the two conduction edges are nearly level"}, "standard_errors": {}, "definitions": {"valence_offset_eV": "The film's valence edge less the substrate's.", "conduction_offset_eV": "The film's conduction edge less the substrate's.", "work_of_separation_J_per_m2": "The energy to part the interface into two relaxed slabs, with the film still strained.", "shortest_distance_across_A": "The shortest distance between an atom of the substrate and one of the film.", "interface_dipole_eV": "How far joining raises the film's levels against the substrate's, from where a common vacuum level puts them."}, "search": ["the learned potential PET-MAD, with D3's dispersion, relaxed 32 placings, and has a work of separation of 0.55 J/m² for this one", "CdCN₂ ends, before relaxing and in one cell of its face, in N, CdC at 0.5 Å, N at 1.0 Å, N at 2.8 Å", "MgSe ends, before relaxing and in one cell of its face, in MgSe, MgSe at 2.7 Å"], "other_endings": [], "bonding": "shortest distance across 2.23 Å (Mg–N, the film's atom first); contacts within 1.17 times their covalent radii and 0.7 Å of both atoms' shortest: Mg–N 5.4 per nm² at 2.23–2.38 Å, Se–Cd 1.8 per nm² at 3.02 Å", "structure": {"cell_A": [[0.0, 5.273, 0.0], [-10.599, 0.0, 0.0], [0.0, 0.0, 50.4]], "symbols": "N Cd C N N Cd C N N Cd C N N Cd C N N Cd C N N Cd C N N Cd C N N Cd C N N Cd C N N Cd C N N Cd C N N Cd C N N Cd C N N Cd C N N Cd C N N Cd C N N Cd C N N Cd C N N Cd C N N Cd C N N Cd C N Mg Se Mg Se Mg Se Mg Se Mg Se Mg Se Mg Se Mg Se Mg Se Mg Se Mg Se Mg Se Mg Se Mg Se Mg Se Mg Se Mg Se Mg Se Mg Se Mg Se Mg Se Mg Se Mg Se Mg Se Mg Se Mg Se Mg Se Mg Se", "substrate_atoms": 84, "positions_from_the_learned_potential_A": [[-5.3, 1.88, 6.75], [-7.06, 3.27, 7.15], [-5.3, 0.7, 7.06], [-5.3, 4.78, 7.4], [-3.53, 3.13, 9.5], [-5.3, 4.62, 9.84], [-7.07, 1.98, 9.91], [-7.06, 0.82, 10.31], [-5.3, 4.31, 12.2], [-7.07, 0.54, 12.67], [-5.3, 3.17, 12.67], [-5.3, 2.04, 13.15], [-3.53, 0.22, 15.02], [-5.3, 1.72, 15.49], [-7.07, 4.36, 15.49], [-7.07, 3.22, 15.97], [-5.3, 1.4, 17.84], [-7.07, 2.91, 18.31], [-5.3, 0.27, 18.31], [-5.3, 4.41, 18.79], [-3.53, 2.69, 20.69], [-5.28, 4.15, 21.14], [-7.1, 1.42, 21.12], [-7.12, 0.26, 21.56], [-5.25, 4.0, 23.53], [-7.13, 0.31, 23.88], [-5.4, 2.88, 24.0], [-5.53, 1.75, 24.48], [-1.76, 1.88, 6.75], [-3.53, 3.27, 7.15], [-1.76, 0.7, 7.06], [-1.76, 4.78, 7.4], [-0.0, 3.13, 9.5], [-1.77, 4.62, 9.84], [-3.53, 1.98, 9.91], [-3.53, 0.82, 10.31], [-1.77, 4.31, 12.2], [-3.53, 0.54, 12.67], [-1.77, 3.17, 12.67], [-1.77, 2.04, 13.15], [-0.0, 0.22, 15.02], [-1.77, 1.72, 15.49], [-3.53, 4.36, 15.49], [-3.53, 3.22, 15.97], [-1.77, 1.4, 17.84], [-3.53, 2.91, 18.31], [-1.77, 0.27, 18.31], [-1.77, 4.41, 18.79], [-0.01, 2.56, 20.7], [-1.79, 4.15, 21.15], [-3.54, 1.57, 21.19], [-3.53, 0.45, 21.7], [-1.82, 3.99, 23.53], [-3.54, 0.37, 24.04], [-1.67, 2.88, 24.01], [-1.55, 1.74, 24.49], [-8.83, 1.88, 6.75], [-10.6, 3.27, 7.15], [-8.83, 0.7, 7.06], [-8.83, 4.78, 7.4], [-7.07, 3.13, 9.5], [-8.83, 4.62, 9.84], [-0.0, 1.98, 9.91], [-10.6, 0.82, 10.31], [-8.83, 4.31, 12.2], [0.0, 0.54, 12.67], [-8.83, 3.17, 12.67], [-8.83, 2.04, 13.15], [-7.07, 0.22, 15.02], [-8.83, 1.72, 15.49], [0.0, 4.36, 15.49], [-10.6, 3.22, 15.97], [-8.83, 1.4, 17.84], [0.0, 2.91, 18.31], [-8.83, 0.27, 18.31], [-8.83, 4.41, 18.79], [-7.06, 2.56, 20.7], [-8.84, 4.04, 21.04], [-10.57, 1.42, 21.12], [-10.55, 0.26, 21.55], [-8.84, 4.28, 24.55], [-10.55, 0.31, 23.88], [-8.84, 3.13, 24.01], [-8.84, 2.06, 23.47], [-0.89, 1.65, 43.41], [-3.54, 1.65, 43.65], [-3.54, 1.65, 40.88], [-0.89, 1.65, 40.75], [-0.89, 1.65, 38.02], [-3.54, 1.65, 38.02], [-3.54, 1.65, 35.24], [-0.89, 1.65, 35.24], [-0.89, 1.65, 32.46], [-3.54, 1.65, 32.46], [-3.54, 1.61, 29.72], [-0.89, 1.66, 29.69], [-3.54, 4.2, 27.26], [-3.54, 1.57, 27.01], [-6.19, 1.65, 43.41], [-8.83, 1.65, 43.65], [-8.84, 1.65, 40.88], [-6.19, 1.65, 40.75], [-6.19, 1.65, 38.02], [-8.84, 1.65, 38.02], [-8.84, 1.65, 35.24], [-6.19, 1.65, 35.24], [-6.19, 1.65, 32.46], [-8.84, 1.65, 32.46], [-8.84, 1.64, 29.57], [-6.19, 1.66, 29.69], [-8.84, 4.25, 26.75], [-8.84, 1.62, 26.86], [-3.54, 4.29, 43.41], [-6.18, 4.28, 43.65], [-6.19, 4.28, 40.88], [-3.54, 4.28, 40.75], [-3.54, 4.28, 38.02], [-6.19, 4.28, 38.02], [-6.19, 4.28, 35.24], [-3.54, 4.28, 35.24], [-3.54, 4.28, 32.46], [-6.19, 4.28, 32.46], [-6.23, 4.3, 29.61], [-3.54, 4.25, 29.81], [-6.13, 1.73, 26.72], [-6.13, 4.34, 26.86], [-8.83, 4.29, 43.41], [-0.89, 4.28, 43.65], [-0.89, 4.28, 40.88], [-8.84, 4.28, 40.75], [-8.84, 4.28, 38.02], [-0.89, 4.28, 38.02], [-0.89, 4.28, 35.24], [-8.84, 4.28, 35.24], [-8.84, 4.28, 32.46], [-0.89, 4.28, 32.46], [-0.85, 4.3, 29.61], [-8.84, 4.27, 29.67], [-0.96, 1.72, 26.72], [-0.95, 4.34, 26.86]], "relaxed_positions_A": [[-5.3, 1.88, 6.75], [-7.06, 3.27, 7.15], [-5.3, 0.7, 7.06], [-5.3, 4.78, 7.4], [-3.53, 3.13, 9.5], [-5.3, 4.62, 9.84], [-7.07, 1.98, 9.91], [-7.06, 0.82, 10.31], [-5.3, 4.31, 12.2], [-7.07, 0.54, 12.67], [-5.3, 3.17, 12.67], [-5.3, 2.04, 13.15], [-3.53, 0.22, 15.02], [-5.3, 1.72, 15.49], [-7.07, 4.36, 15.49], [-7.07, 3.22, 15.97], [-5.3, 1.4, 17.84], [-7.07, 2.91, 18.31], [-5.3, 0.27, 18.31], [-5.3, 4.41, 18.79], [-3.53, 2.7, 20.66], [-5.27, 4.16, 21.16], [-7.1, 1.39, 21.09], [-7.13, 0.24, 21.53], [-5.25, 4.0, 23.48], [-7.13, 0.3, 23.9], [-5.41, 2.88, 23.94], [-5.55, 1.76, 24.42], [-1.76, 1.88, 6.75], [-3.53, 3.27, 7.15], [-1.76, 0.7, 7.06], [-1.76, 4.78, 7.4], [-0.0, 3.13, 9.5], [-1.77, 4.62, 9.84], [-3.53, 1.98, 9.91], [-3.53, 0.82, 10.31], [-1.77, 4.31, 12.2], [-3.53, 0.54, 12.67], [-1.77, 3.17, 12.67], [-1.77, 2.04, 13.15], [0.0, 0.22, 15.02], [-1.77, 1.72, 15.49], [-3.53, 4.36, 15.49], [-3.53, 3.22, 15.97], [-1.77, 1.4, 17.84], [-3.53, 2.91, 18.31], [-1.77, 0.27, 18.31], [-1.77, 4.41, 18.79], [-0.01, 2.54, 20.66], [-1.79, 4.16, 21.16], [-3.53, 1.58, 21.18], [-3.53, 0.48, 21.7], [-1.82, 4.0, 23.48], [-3.54, 0.36, 24.09], [-1.66, 2.88, 23.94], [-1.52, 1.75, 24.42], [-8.83, 1.88, 6.75], [-10.6, 3.27, 7.15], [-8.83, 0.7, 7.06], [-8.83, 4.78, 7.4], [-7.07, 3.13, 9.5], [-8.83, 4.62, 9.84], [-0.0, 1.98, 9.91], [-10.6, 0.82, 10.31], [-8.83, 4.31, 12.2], [0.0, 0.54, 12.67], [-8.83, 3.17, 12.67], [-8.83, 2.04, 13.15], [-7.07, 0.22, 15.02], [-8.83, 1.72, 15.49], [0.0, 4.36, 15.49], [-10.6, 3.22, 15.97], [-8.83, 1.4, 17.84], [0.0, 2.91, 18.31], [-8.83, 0.27, 18.31], [-8.83, 4.41, 18.79], [-7.06, 2.54, 20.66], [-8.83, 4.0, 21.07], [-10.56, 1.39, 21.09], [-10.54, 0.24, 21.53], [-8.83, 4.24, 24.47], [-10.54, 0.3, 23.9], [-8.84, 3.11, 23.91], [-8.83, 2.03, 23.39], [-0.88, 1.64, 43.34], [-3.53, 1.64, 43.57], [-3.54, 1.64, 40.8], [-0.89, 1.64, 40.67], [-0.89, 1.64, 37.94], [-3.54, 1.64, 37.94], [-3.54, 1.64, 35.16], [-0.89, 1.64, 35.16], [-0.89, 1.64, 32.38], [-3.54, 1.64, 32.38], [-3.54, 1.6, 29.65], [-0.89, 1.66, 29.58], [-3.54, 4.21, 27.16], [-3.54, 1.56, 26.86], [-6.18, 1.64, 43.34], [-8.83, 1.64, 43.57], [-8.84, 1.64, 40.8], [-6.19, 1.64, 40.67], [-6.19, 1.64, 37.94], [-8.84, 1.64, 37.94], [-8.84, 1.64, 35.16], [-6.19, 1.64, 35.16], [-6.19, 1.64, 32.38], [-8.84, 1.64, 32.38], [-8.84, 1.62, 29.52], [-6.18, 1.66, 29.58], [-8.84, 4.23, 26.7], [-8.84, 1.6, 26.75], [-3.53, 4.28, 43.34], [-6.18, 4.28, 43.57], [-6.19, 4.27, 40.8], [-3.54, 4.27, 40.67], [-3.54, 4.27, 37.94], [-6.19, 4.27, 37.94], [-6.19, 4.27, 35.16], [-3.54, 4.27, 35.16], [-3.54, 4.27, 32.38], [-6.19, 4.27, 32.38], [-6.22, 4.3, 29.56], [-3.54, 4.24, 29.7], [-6.14, 1.72, 26.73], [-6.14, 4.34, 26.77], [-8.83, 4.28, 43.34], [-0.88, 4.28, 43.57], [-0.89, 4.27, 40.8], [-8.84, 4.27, 40.67], [-8.84, 4.27, 37.94], [-0.89, 4.27, 37.94], [-0.89, 4.27, 35.16], [-8.84, 4.27, 35.16], [-8.84, 4.27, 32.38], [-0.89, 4.27, 32.38], [-0.85, 4.3, 29.56], [-8.84, 4.26, 29.56], [-0.93, 1.72, 26.73], [-0.94, 4.34, 26.77]], "largest_force_eV_per_A": 0.072}, "run_times": ["structure search with the learned potential PET-MAD and D3 (140 atoms): 280 s on 16 vCPUs (Intel Xeon).", "r²SCAN+rVV10 potentials and edges of a bulk crystal in our DFT code, 2 runs (2 to 4 atoms): 4 to 5 s each on 16 vCPUs (AMD EPYC).", "HSE06 band edges of a bulk crystal in our DFT code, 2 runs (2 to 4 atoms): 6 s each on 16 vCPUs (AMD EPYC).", "r²SCAN+rVV10 relaxation of a slab in our DFT code, 3 runs (56 to 140 atoms): 51 to 1,207 s each on 16 vCPUs (AMD EPYC, Intel Xeon).", "r²SCAN+rVV10 single point of a slab in our DFT code, 3 runs (56 to 140 atoms): 24 to 124 s each on 16 vCPUs (AMD EPYC)."]}